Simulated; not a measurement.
{"reaction": "Pt(MeCp)(CH3)3 + SiH2Cl2 → PtH(MeCp)(CH3)2 + SiHCl2CH3", "what": "Exchange of ligands in the gas: CH3 on Pt changes places with H on the Si of SiH2Cl2.", "abbreviations": {"MeCp": "methylcyclopentadienyl, C6H7"}, "about": "One reaction of two uncharged molecules in the gas. The first is a precursor for atomic layer or chemical vapour deposition, a fragment of one or the product of its earlier exchanges, and the other a co-reactant, etchant, by-product or radical that it may meet. Such reactions run where doses overlap, and are only analogues of those on a surface. The reaction was listed by rule, so the same pair may react faster in another way, and its molecules may never have been made. Each is taken as a monomer, though some, such as BH3 and many of Al's, dimerise. Formulas show which atoms are joined, and no multiple bonds.", "method": {"program": "PySCF 2.15.1, in Gaussian basis sets with density fitting. Elements beyond Kr have scalar-relativistic core potentials, and lighter ones no relativity.", "search": "The learned potential OrbMol-v2 searched each molecule's shapes, conformers and spins. It sought the path from random guesses with the bonds half made, and by drawing the free molecules together, and followed each saddle down on both sides. Isomers of one complex are taken to interconvert freely.", "structures": "The lowest few forms of each molecule and the lowest path's saddles were relaxed in ωB97X-D3(BJ), in def2-TZVP with def2-SVP on C and H. So were that path's intermediates, and the reactants' complex and the deepest one where the potential binds them by over 34 kJ/mol, in one whole spin. That functional also gave the harmonic vibrations (by finite differences), the dipoles, the Mayer bond orders and the Hirshfeld charges, whose free atoms are spherical, spin-restricted Hartree–Fock ones.", "energies": "Single points on those structures in def2-TZVPD, with no counterpoise correction. ωB97M-V is the main method, and each molecule has the spin that is lowest in it. Open shells are unrestricted, and so is a singlet saddle, pair's complex or molecule with a partly filled d shell, where ωB97X-D3(BJ) finds that lower. Those states were tested for stability only in that functional, from which the others start. The d⁰ molecules of Cr, Ru and Os were tested too, unless a doubt says otherwise, but are taken as open shells only where all four functionals prefer that by 8 kJ/mol or more, since exact exchange favours it. Other singlet molecules are restricted and untested. r²SCAN has no exact exchange, and usually puts barriers too low. Spin–orbit coupling is left out, but for the levels of free O, OH and halogen atoms, which are from separate first-order PBE0 runs in our DFT code.", "thermal_terms": "Ideal gases at 1 bar, of rigid rotors with unscaled harmonic vibrations, each in one conformer. The entropy of modes under about 100 cm⁻¹ is damped by Grimme's formula. All the methods share these terms.", "rates": "Transition-state theory from the free reactants over each saddle, with Eckart's tunnelling. That is in series with their meeting, as hard spheres 5 Å across, and with the products' parting, by detailed balance with such a meeting (or for a single product, with its falling apart at kT/h). They're forward rates, in the limit of high pressure, with any complex in a steady state. An error of 10 kJ/mol changes one eightfold at 300 °C. The shared entropies' error can be tenfold too, and isn't in the spread."}, "known_errors": ["Against measurements on small molecules, ωB97M-V missed three of our five marks. Its reaction enthalpies are off by 7 kJ/mol on average (8%) in 27 cases with no transition metal, which passed, and by 20 (24%) in 14 with one, which missed. Its 16 rates of abstraction are off threefold on average, which passed. Its 12 other rates are off twentyfold, and their changes between like cases by 106%, which missed. The worst are its only two of transition metals: Ti(NMe2)4 with NH3 is ten million times too slow, for no known reason, and Fe(CO)4 with H2, which changes spin, 20,000 times too fast. Its 20 activation energies are off by 7 kJ/mol (42%), which missed. In that order CCSD(T), which lacks that Ti case, is off by 6%, 16%, elevenfold, eightfold and 21%. Four more cases have no calculated rate. Nearly all the rates are of silanes and germanes, and none is of Mo, W, Ru, Rh or Ir, nor of an exchange between centres, a silylation, an addition to an oxo or a transfer of O.", "In 47 random cases with a rate, most of them small, a separate search from other random starts gave one over ten times higher in 1 (2%), by 300,000 times, and over ten times lower in 2.", "DFT refines only the potential's lowest saddle for a stage, unless that fails. "], "molecules": {"Pt(MeCp)(CH3)3": {"spin": "singlet", "reacting_bonds": ["Pt–C 2.05 Å, order 0.95"], "charges_e": ["Pt +0.49"], "dipole_D": 1.75, "symmetry_number": 1}, "SiH2Cl2": {"spin": "singlet", "reacting_bonds": ["Si–H 1.47 Å, order 0.94"], "charges_e": ["Si +0.35"], "dipole_D": 1.23, "symmetry_number": 2}, "PtH(MeCp)(CH3)2": {"spin": "singlet", "reacting_bonds": ["Pt–H 1.54 Å, order 0.87"], "charges_e": ["Pt +0.41"], "dipole_D": 1.85, "symmetry_number": 1}, "SiHCl2CH3": {"spin": "singlet", "reacting_bonds": ["Si–C 1.85 Å, order 1.15"], "charges_e": ["Si +0.36"], "dipole_D": 2.09, "symmetry_number": 1}}, "reaction_enthalpy_at_298_K_kJ_mol": {"ωB97M-V": -75.2, "PW6B95-D3(BJ)": -70.8, "PBE0-D3(BJ)": -75.0, "r²SCAN-D4": -73.4, "range": "4.4 kJ/mol, 6% of their mean size", "signs": "agree"}, "of_which_zero_point_kJ_mol": 1.3, "reaction_entropy_at_298_K_J_mol_K": 11.5, "ωB97M-V_reaction_free_energy_at_1_bar_kJ_mol": {"100 °C": -79.9, "200 °C": -81.6, "300 °C": -83.4, "400 °C": -85.3}, "paths": [{"whole_spin": "singlet", "tries": 208, "path": "The lowest that one search found. A lower one may exist.", "another_search": "Those tries were in two searches, and the other's path is 3.2 powers of ten slower at 300 °C in ωB97M-V.", "stages": [{"saddle_between": "the reactants' complex and the products' complex, by descents on the potential, whose saddle is like this one", "imaginary_mode_cm-1": "58i", "enthalpy_over_the_free_reactants_at_298_K_kJ_mol": {"ωB97M-V": 148.3, "PW6B95-D3(BJ)": 144.9, "PBE0-D3(BJ)": 129.3, "r²SCAN-D4": 120.8, "range": "27.5 kJ/mol, 20% of their mean size", "signs": "agree"}, "of_which_zero_point_kJ_mol": 4.3, "entropy_at_298_K_J_mol_K": -193.6, "parting": ["Pt–C 2.12 Å, order 0.81", "Si–H 1.65 Å, order 0.52"], "forming": ["Pt–H 1.68 Å, order 0.39", "Si–C 3.02 Å, order 0.05"], "other_bonds_between_the_two": ["Pt–Si 2.42 Å, order 0.53"], "charge_on_the_first_reactants_atoms_e": 0.0, "structure_Å": "Pt 0.00 0.00 0.00; C -1.53 -0.89 -1.19; H -2.52 -0.46 -0.96; H -1.33 -0.68 -2.26; H -1.56 -1.97 -1.06; C 0.05 0.28 2.05; H 0.25 1.31 2.37; H 0.78 -0.40 2.50; H -0.98 -0.02 2.31; C 1.85 0.94 0.42; H 2.41 0.78 -0.52; H 1.78 2.02 0.62; H 2.41 0.48 1.24; C 0.54 -4.24 -2.73; H 0.86 -5.29 -2.56; H -0.49 -4.28 -3.12; H 1.18 -3.81 -3.50; C 0.61 -3.45 -1.45; C 1.29 -2.30 -1.23; H 1.93 -1.77 -1.95; C 1.02 -1.82 0.16; H 1.92 -1.61 0.75; C 0.15 -2.88 0.73; H -0.23 -2.87 1.76; C -0.10 -3.81 -0.22; H -0.73 -4.70 -0.10; Cl 0.74 1.44 -2.82; Si -0.41 2.04 -1.24; H -1.02 1.33 0.12; H 0.19 3.27 -0.70; Cl -2.24 2.51 -2.00"}]}], "rates": {"°C": [100, 200, 300, 400], "log10_rate_constant_cm3_per_molecule_and_s": {"ωB97M-V": [-37.3, -32.8, -29.8, -27.7], "PW6B95-D3(BJ)": [-36.9, -32.4, -29.5, -27.4], "PBE0-D3(BJ)": [-34.7, -30.7, -28.1, -26.2], "r²SCAN-D4": [-33.5, -29.8, -27.3, -25.6], "range": [3.8, 3.0, 2.5, 2.1]}, "ωB97M-V_log10_chance_per_collision": [-27.7, -23.3, -20.3, -18.2], "ωB97M-V_limited_at_300_°C_by": "a saddle", "ωB97M-V_tunnelling_factor_at_the_highest_saddle": [1.0, 1.0, 1.0, 1.0]}, "doubts": ["Some of these results are doubtful; see the notes after them."], "notes_on_the_results": {"doubts": ["On the potential the singlet saddle's descent towards the products stops in a strained form, about 215 kJ/mol over them. The way between the two wasn't sought, so the barrier may be higher.", "On the potential the singlet saddle's descent towards the reactants stops in a strained form, about 141 kJ/mol over them. The way between the two wasn't sought, so the barrier may be higher."]}, "run_times": ["search over shapes, conformers and spins, with the learned potential OrbMol-v2 (26 atoms): 144 s on 16 vCPUs (AMD EPYC).", "ωB97X-D3(BJ) relaxations and vibrations, and single points in four functionals, in PySCF, 2 runs (23 to 26 atoms): 1,893 to 2,424 s each on 8 vCPUs (Intel Xeon).", "search over shapes, conformers and spins, with the learned potential OrbMol-v2, 3 runs (5 to 23 atoms): 13 to 124 s each on 4 vCPUs (AMD EPYC, Intel Xeon).", "ωB97X-D3(BJ) relaxations and vibrations, and single points in four functionals, in PySCF, 2 runs (5 to 8 atoms): 66 to 168 s each on 4 vCPUs (AMD EPYC).", "search for a reaction's path, with the learned potential OrbMol-v2, 2 runs (31 atoms): 1,546 to 2,214 s each on 16 vCPUs (AMD EPYC, Intel Xeon).", "ωB97X-D3(BJ) saddle search and vibrations, and single points in four functionals, in PySCF, 2 runs (31 atoms): 3,465 to 6,452 s each on 16 vCPUs (AMD EPYC)."]}